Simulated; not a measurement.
{"formula": "CmP3O9", "space_group": "C222_1", "property": "Bader charges", "method": {"name": "r²SCAN, with Bader's analysis of the density", "program": "our DFT code", "known_error": "In our tests on over 100 crystals, our DFT code's and VASP's mean charges of an element differed by 0.01 e in the median, and by about 0.3 e at most, in perchlorates, where our DFT code's match a calculation with all the electrons."}, "notes": ["Sites are numbered by element in the order of the structure's list, and are given only where an element's atoms differ by 0.05 e or more.", "A Bader charge is not an oxidation state: in a salt it's usually smaller, and in an alloy it also counts how the atoms share the space.", "Our own script averages the atoms' charges, and gives any maximum of the density on a bond between two like atoms of a non-metal or metalloid to those atoms.", "The values leave out spin–orbit coupling.", "The remaining notes are on the crystal's structure and ground state.", "Nearly all the compounds of Cm from which the hull is built are copies of like elements' compounds, so a missing competing phase is likelier than usual.", "The gap in r²SCAN is typically 20 to 30% too narrow, by our tests.", "With spin–orbit coupling a gap in r²SCAN is usually too narrow, so it needn't be nearer the real one than the gap without.", "r²SCAN can choose the wrong magnetic order, or give one to a crystal that really has none."], "values": {"mean_charges_e": {"Cm": 2.35, "P": 3.89, "O": -1.56}, "charges_of_unlike_sites_e": {"O1": -1.62, "O2": -1.54, "O3": -1.61, "O4": -1.53, "O5": -1.53}, "mean_basin_volumes_Å3": {"Cm": 16.9, "P": 2.9, "O": 16.1}}, "structure": {"cell": {"a": 8.543, "b": 11.172, "c": 7.292}, "sites": [["Cm", "4a", 0.1242, 0, 0], ["P", "4a", 0.7483, 0, 0], ["P", "8c", 0.0105, 0.3251, 0.454], ["O", "4b", 0, 0.3762, 0.25], ["O", "8c", 0.0195, 0.1948, 0.0397], ["O", "8c", 0.1378, 0.3909, 0.9552], ["O", "8c", 0.1538, 0.0205, 0.6686], ["O", "8c", 0.1557, 0.373, 0.5376]], "relaxed_in": "r²SCAN", "starting_structure": "a guess, made by putting other elements into another crystal's structure, with its cell estimated from like compounds, by learned potentials and a fit to DFT's volumes"}, "ground_state": {"method": "r²SCAN", "program": "our DFT code", "energy_above_hull_meV_per_atom": 0, "magnetic_order": "antiferromagnetic"}, "run_times": {"this_property": ["Our DFT code, r²SCAN single point with Bader charges (26 atoms, 128 k-points, spin-polarised): 75 s on 16 vCPUs (Intel Xeon)."]}}